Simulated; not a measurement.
{"property": "how strain changes a point defect's energies", "host": "crystalline InGaZnO4 with Ga and Zn ordered", "formula": "InGaZnO4", "defect": "Co on a site of Ga", "symbol": "Co_Ga", "method": "Plane-wave PAW DFT, in a supercell of 168 sites with one k-point away from Γ, Gaussian smearing of 0.01 eV and no symmetry, at 0 K and without vibrations, dispersion or spin–orbit coupling. Each charge starts from its own lowest site, structure and spin, which a search of many sites, rebonded shapes and random moves had found in r²SCAN and HSE06, without strain. HSE06 relaxed the atoms to 0.005 eV/Å without strain, and to 0.01 at each strain of the series. DD-r²SCAN and r²SCAN each moved the atoms again, without strain. Each method has its own lattice and elastic constants, and its cutoff's middle is 510 eV in HSE06, 570 eV in DD-r²SCAN and 570 eV in r²SCAN. DD-r²SCAN is a dielectric-dependent global hybrid on r²SCAN, whose 24.7% of exact exchange is the inverse of r²SCAN's optical permittivity. Each relaxed cell was searched for lower electronic states, with an open shell's net spin held. A strained one starts from the unstrained structure and magnetic order, so another form may come lower under strain. Dipoles come from the stress less the perfect supercell's, averaged over the defect's own symmetry. Charged formation energies have Kumagai and Oba's correction, with r²SCAN's static permittivity and its slope in the strain. Their dipoles take the band edge's own slope, in place of the program's estimated offset.", "known_error": "Against measurements, and as a share of their mean size, HSE06 missed the volumes of 12 dopants in Si, Ge, GaAs and diamond by 20% on average, the pressure shifts of 16 levels in Si, Ge, GaAs and InP by 19%, and the traceless dipoles of 6 defects in Si and diamond by 26%, with every clear sign right. Most of those levels' shifts are largely the band's own. No other host was checked, and so no oxide or nitride.", "definitions": "Strain and stress are positive in tension. The conventional cell's a lies along x and its b in the plane of x and y, and tensors are listed as xx, yy, zz, yz, xz and xy. The elastic dipole is minus the formation energy's slope in the strain, with the atoms' chemical potentials fixed. The relaxation volume is that energy's slope in the pressure, where 1 Å³ is 6.24 meV/GPa. It's the crystal's change of volume at a fixed number of sites. An atom's listed neighbours are only its nearest, and may leave out bonds that are over about a tenth longer. A charged defect's values depend on where its electrons go, and have the Fermi level tied to the valence band's top unless they name the conduction band. Where a strain splits either edge, dipoles and slopes take its mean, while the series takes the highest valence state and the lowest conduction one. Under biaxial strain the crystal is a film on the named plane with a free face, and under uniaxial stress a bar along the named direction with free sides, both by linear elasticity. The values hold only for the printed form and its copies under the host's symmetry. Any form on an unlike site or along an unlike bond wasn't strained, though it can lie close in energy and have slopes of the other sign.", "notes": ["At the charge +1: Another spin lay close in the search, so the spin is uncertain.", "All the methods share a supercell and k-point that needn't have the host's symmetry. Where an unpaired electron has nearly equal orbitals to choose from, that can pick one or turn the dipole."], "host_crystal": {"space_group": "P2/m", "a_b_c_Å": {"HSE06": [5.751, 3.292, 8.862], "DD-r²SCAN": [5.718, 3.272, 8.774], "r²SCAN": [5.758, 3.296, 8.828]}, "β_in_HSE06_degrees": 103.1, "volume_per_atom_Å3": {"HSE06": 11.67, "DD-r²SCAN": 11.42, "r²SCAN": 11.65}, "bulk_modulus_GPa": {"HSE06": 171, "DD-r²SCAN": 189, "r²SCAN": 176}, "elastic_constants_in_HSE06_GPa": {"C11": 278, "C12": 146, "C13": 133, "C15": 8, "C22": 283, "C23": 132, "C25": -10, "C33": 206, "C35": 2, "C44": 73, "C46": -11, "C55": 71, "C66": 66}, "band_gap_eV": {"HSE06": 3.03, "DD-r²SCAN": 4.2, "r²SCAN": 1.79}, "gap_under_pressure_meV_per_GPa": {"HSE06": 23.1, "DD-r²SCAN": 23.0, "r²SCAN": 19.7}, "dipole_to_add_per_unit_charge_for_the_conduction_band_in_HSE06_eV": [6.1, 8.3, 1.0, 0.0, 0.0, 0.0]}, "states": [{"charge": 1, "net_spin_μB": 3, "structure_in_HSE06": {"point_group_within_0.04_Å": "m", "in_words": "One Co has 5 O at 1.84 to 1.96 Å, and lies on a site of Ga, which in the perfect crystal has 5 neighbours at a mean 1.95 Å. The largest moments, in μB, are 2.50 on Co, 0.19 on O, 0.19 on O and 0.13 on O.", "nearest_atoms_Å": ["Co 0.00 0.00 0.00", "O -0.05 0.00 1.84", "O 0.85 1.63 -0.12", "O 0.85 -1.62 -0.11", "O -1.84 0.01 -0.24", "O -0.03 0.00 -1.96"]}, "Bader_charges_and_volumes_in_HSE06": "Co +1.78 e and 8.0 Å³; the perfect host's Ga +1.99 e and 8.0 Å³; the perfect host's In +1.98 e and 11.6 Å³; the perfect host's O -1.33 e and 13.1 Å³; the perfect host's Zn +1.35 e and 9.8 Å³", "elastic_dipole_eV": {"HSE06": [0.5, -1.3, -0.9, 0.0, -0.4, 0.0], "DD-r²SCAN": [0.8, -0.9, -0.3, 0.0, -0.5, 0.0], "r²SCAN": [0.3, -0.9, -0.4, 0.0, -0.7, 0.0]}, "relaxation_volume_Å3": {"HSE06": -0.6, "DD-r²SCAN": -0.1, "r²SCAN": -0.3}, "relaxation_volume_with_the_Fermi_level_at_the_conduction_band_Å3": {"HSE06": 3.1, "DD-r²SCAN": 3.5, "r²SCAN": 2.8}, "slopes_of_the_formation_energy": {"meV_per_%_of_biaxial_strain": {"(0 0 1)": {"HSE06": -3, "DD-r²SCAN": -2, "r²SCAN": 2}}, "meV_per_%_of_strain_under_uniaxial_stress": {"[1 0 0]": {"HSE06": -13, "DD-r²SCAN": -13, "r²SCAN": -9}}}}, {"charge": 0, "net_spin_μB": 4, "structure_in_HSE06": {"point_group_within_0.04_Å": "m", "in_words": "One Co has 4 O at 1.87 to 1.99 Å and 1 O at 2.16 Å, and lies on a site of Ga, which in the perfect crystal has 5 neighbours at a mean 1.95 Å. The largest moments, in μB, are 3.15 on Co, 0.18 on O, 0.18 on O and 0.15 on O.", "nearest_atoms_Å": ["Co 0.00 0.00 0.00", "O 0.84 1.66 -0.16", "O 0.84 -1.66 -0.15", "O -1.88 0.00 -0.33", "O -0.05 0.00 1.99", "O -0.04 0.00 -2.16"]}, "Bader_charges_and_volumes_in_HSE06": "Co +1.75 e and 8.7 Å³", "elastic_dipole_eV": {"HSE06": [-0.5, 0.9, 0.2, 0.0, 0.0, 0.0], "DD-r²SCAN": [-0.3, 1.2, 0.4, 0.0, 0.1, 0.0], "r²SCAN": [-0.6, 1.0, 0.4, 0.0, 0.1, 0.0]}, "relaxation_volume_Å3": {"HSE06": 0.2, "DD-r²SCAN": 0.3, "r²SCAN": 0.3}, "slopes_of_the_formation_energy": {"meV_per_%_of_biaxial_strain": {"(0 0 1)": {"HSE06": -2, "DD-r²SCAN": -4, "r²SCAN": 1}}, "meV_per_%_of_strain_under_uniaxial_stress": {"[1 0 0]": {"HSE06": 9, "DD-r²SCAN": 9, "r²SCAN": 11}}}}, {"charge": -1, "net_spin_μB": 3, "structure_in_HSE06": {"point_group_within_0.04_Å": "m", "in_words": "One Co has 4 O at 2.00 to 2.02 Å and 1 O at 2.28 Å, and lies on a site of Ga, which in the perfect crystal has 5 neighbours at a mean 1.95 Å. The largest moments, in μB, are 2.70 on Co.", "nearest_atoms_Å": ["Co 0.00 0.00 0.00", "O -1.95 0.00 -0.42", "O 0.00 0.00 2.02", "O 0.96 1.75 -0.29", "O 0.96 -1.75 -0.30", "O -0.03 0.00 -2.28"]}, "Bader_charges_and_volumes_in_HSE06": "Co +1.37 e and 10.4 Å³", "elastic_dipole_eV": {"HSE06": [3.2, 6.2, -0.1, 0.0, 0.6, 0.0], "DD-r²SCAN": [3.5, 6.7, 0.0, 0.0, 0.7, 0.0], "r²SCAN": [2.2, 5.1, -1.1, 0.0, 0.9, 0.0]}, "relaxation_volume_Å3": {"HSE06": 2.0, "DD-r²SCAN": 2.2, "r²SCAN": 1.3}, "relaxation_volume_with_the_Fermi_level_at_the_conduction_band_Å3": {"HSE06": -1.7, "DD-r²SCAN": -1.5, "r²SCAN": -1.9}, "slopes_of_the_formation_energy": {"meV_per_%_of_biaxial_strain": {"(0 0 1)": {"HSE06": -96, "DD-r²SCAN": -102, "r²SCAN": -87}}, "meV_per_%_of_strain_under_uniaxial_stress": {"[1 0 0]": {"HSE06": -12, "DD-r²SCAN": -11, "r²SCAN": -8}}}}], "levels": [{"transition": "(+1/0)", "above_the_valence_band_eV": {"HSE06": 0.43, "DD-r²SCAN": 0.66, "r²SCAN": 0.25}, "growth_of_its_distance_from_the_valence_band_meV_per_GPa": {"HSE06": 5, "DD-r²SCAN": 3, "r²SCAN": 4}, "growth_of_its_distance_from_the_conduction_band_meV_per_GPa": {"HSE06": 18, "DD-r²SCAN": 20, "r²SCAN": 16}}, {"transition": "(0/-1)", "above_the_valence_band_eV": {"HSE06": 2.1, "DD-r²SCAN": 2.61, "r²SCAN": 1.55}, "growth_of_its_distance_from_the_valence_band_meV_per_GPa": {"HSE06": 12, "DD-r²SCAN": 12, "r²SCAN": 6}, "growth_of_its_distance_from_the_conduction_band_meV_per_GPa": {"HSE06": 12, "DD-r²SCAN": 11, "r²SCAN": 13}}], "agreement_of_the_methods": "Each of the defect's volumes and slopes has 3 methods. Of the 11 that aren't close to zero, they agree on every sign, and their range is a median 22% of the largest size. They agree on the order of the charges' volumes.", "series_in_HSE06": {"hydrostatic_pressure": {"volume_change_%": [-1.5, 0.0, 1.5], "pressure_GPa": [2.68, 0.0, -2.45], "band_gap_eV": [3.092, 3.032, 2.974], "charge_+1": {"change_in_formation_energy_meV": [-10, 0, 9], "the_same_at_the_conduction_band_meV": [49, 0, -49], "mean_distance_from_Co_to_its_5_nearest_O_Å": [1.859, 1.868, 1.876]}, "charge_0": {"change_in_formation_energy_meV": [3, 0, -3], "mean_distance_from_Co_to_its_4_nearest_O_Å": [1.902, 1.91, 1.918]}, "charge_-1": {"change_in_formation_energy_meV": [31, 0, -34], "mean_distance_from_Co_to_its_4_nearest_O_Å": [2.001, 2.013, 2.026]}, "(+1/0)_above_the_valence_band_eV": [0.446, 0.433, 0.421], "(0/-1)_above_the_valence_band_eV": [2.133, 2.105, 2.074]}, "biaxial_strain_on_(0 0 1)": {"strain_%": [-2.0, -1.0, 0.0, 1.0, 2.0], "stress_GPa": [-5.47, -2.64, 0.0, 2.47, 4.77], "volume_change_per_unit_strain": 0.71, "band_gap_eV": [3.303, 3.166, 3.032, 2.904, 2.783], "rise_of_the_valence_top_beyond_its_mean_slope_meV": [0, 0, 0, -1, -5], "charge_+1": {"change_in_formation_energy_meV": [13, 6, 0, -6, -15], "the_same_at_the_conduction_band_meV": [284, 139, 0, -135, -264], "mean_distance_from_Co_to_its_5_nearest_O_Å": [1.865, 1.866, 1.868, 1.868, 1.869]}, "charge_0": {"change_in_formation_energy_meV": [11, 4, 0, -1, 0], "mean_distance_from_Co_to_its_4_nearest_O_Å": [1.898, 1.904, 1.91, 1.916, 1.922]}, "charge_-1": {"change_in_formation_energy_meV": [205, 100, 0, -94, -182], "mean_distance_from_Co_to_its_4_nearest_O_Å": [1.994, 2.004, 2.013, 2.023, 2.032]}, "(+1/0)_above_the_valence_band_eV": [0.43, 0.431, 0.433, 0.438, 0.448], "(0/-1)_above_the_valence_band_eV": [2.299, 2.201, 2.105, 2.012, 1.923]}, "uniaxial_stress_along_[1 0 0]": {"strain_%": [-1.0, 0.0, 1.0], "stress_GPa": [-1.73, 0.0, 1.7], "volume_change_per_unit_strain": 0.24, "band_gap_eV": [3.063, 3.032, 3.002], "charge_+1": {"change_in_formation_energy_meV": [13, 0, -15], "the_same_at_the_conduction_band_meV": [44, 0, -45], "mean_distance_from_Co_to_its_5_nearest_O_Å": [1.868, 1.868, 1.867]}, "charge_0": {"change_in_formation_energy_meV": [-9, 0, 8], "mean_distance_from_Co_to_its_4_nearest_O_Å": [1.908, 1.91, 1.912]}, "charge_-1": {"change_in_formation_energy_meV": [12, 0, -13], "mean_distance_from_Co_to_its_4_nearest_O_Å": [2.011, 2.013, 2.016]}, "(+1/0)_above_the_valence_band_eV": [0.411, 0.433, 0.456], "(0/-1)_above_the_valence_band_eV": [2.126, 2.105, 2.084]}}, "run_times": ["HSE06 relaxation and search for lower states of the perfect supercell, in the DFT code (168 atoms): 39 s on one H100.", "HSE06 relaxation and search for lower states, in the DFT code (168 atoms): 49 s on one H200.", "HSE06 relaxations and searches for lower states under strain of the perfect supercell, in the DFT code, 3 runs (168 atoms): 62 to 110 s each on one H200.", "HSE06 relaxations and searches for lower states under strain, in the DFT code, 3 runs (168 atoms): 298 to 368 s each on one H200.", "HSE06 relaxation and search for lower states, in the DFT code, 2 runs (168 atoms): 47 to 51 s each on one H100.", "DD-r²SCAN relaxation and search for lower states of the perfect supercell, in the DFT code (168 atoms): 48 s on one H200.", "DD-r²SCAN relaxation and search for lower states, in the DFT code, 3 runs (168 atoms): 61 to 107 s each on one H200.", "r²SCAN relaxation and search for lower states of the perfect supercell, in the DFT code (168 atoms): 88 s on 16 vCPUs (AMD EPYC).", "r²SCAN relaxation and search for lower states, in the DFT code, 3 runs (168 atoms): 236 to 331 s each on 16 vCPUs (AMD EPYC)."]}